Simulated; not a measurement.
{"material": "amorphous As₁₉Ge₆Se₇₅", "family": "chalcogenide glasses", "design": {"Ge": 6, "As": 19, "Sb": 0, "Si": 0, "Ga": 0, "chalcogens": {"Se": 100}}, "nominal_atomic_percent": {"As": 19, "Ge": 6, "Se": 75.0}, "method": "One small cell of this glass, which a learned potential quenched from the melt. r²SCAN-D3 in the DFT code relaxed the atoms without spin, in a cell whose volume the potential had set, and HSE06 was run on the result. A gap lies between a cell's highest filled and lowest empty levels at Γ. The gap without tail states leaves about four orbitals per hundred atoms out of each band. The formation energy is from the elements' crystals, with no correction. The quench is many orders of magnitude faster than any real melt's, and the glass has no hydrogen or pores, so a deposited film may be denser or lighter. This composition may crystallise or unmix when it is really melted. In tests r²SCAN-D3 lowered the potential's resting cells by 20 to 75 meV/atom, so the potential's structures are approximate.", "check_against_measurements": "None of these values has been checked against measurements.", "atoms_in_the_cell": {"As": 16, "Ge": 5, "Se": 62}, "shows_crystalline_order": false, "formation_energy_ev_per_atom": -0.028, "r2scan_gap_ev": 1.276, "r2scan_gap_without_tail_states_ev": 1.655, "hse06_gap_ev": 1.841, "hse06_gap_without_tail_states_ev": 2.25, "relaxation": {"converged": true, "steps": 22, "energy_change_ev": -2.24, "largest_force_left_ev_per_angstrom": 0.077}, "structure_from_the_learned_potential": {"cubic_cell_side_angstrom": 13.742, "positions_angstrom": {"As": [[4.645, 2.646, 3.487], [0.738, 10.629, 2.595], [1.646, 11.69, 12.894], [1.589, 4.441, 10.956], [8.743, 8.65, 10.322], [6.718, 0.564, 12.389], [5.719, 2.141, 9.382], [5.665, 8.037, 11.463], [11.217, 12.296, 1.102], [5.942, 11.478, 10.196], [9.132, 5.745, 5.353], [9.109, 11.901, 7.015], [1.958, 11.656, 7.359], [10.891, 5.761, 8.176], [6.72, 12.826, 4.563], [10.913, 1.827, 0.533]], "Ge": [[3.385, 8.148, 6.887], [4.641, 0.004, 1.106], [11.981, 9.096, 9.414], [7.326, 4.849, 2.559], [3.854, 4.997, 8.325]], "Se": [[2.48, 13.13, 5.476], [1.866, 9.328, 13.361], [8.0, 3.655, 5.84], [5.182, 8.096, 1.57], [3.066, 7.97, 4.507], [11.395, 2.019, 6.088], [12.306, 10.891, 3.689], [0.373, 10.014, 9.998], [11.34, 0.717, 8.048], [13.733, 9.017, 0.98], [13.372, 11.647, 11.561], [4.552, 6.962, 13.358], [3.079, 1.54, 2.03], [1.822, 2.031, 11.255], [7.399, 6.747, 4.01], [6.918, 0.671, 1.091], [4.004, 10.379, 7.409], [5.418, 13.461, 6.573], [8.233, 2.89, 3.622], [2.957, 3.766, 4.834], [4.382, 10.07, 11.458], [7.734, 8.706, 12.529], [10.746, 13.639, 12.843], [7.072, 4.519, 12.692], [1.702, 4.987, 13.319], [4.38, 13.683, 12.489], [0.63, 12.588, 1.171], [1.697, 4.836, 3.145], [8.558, 3.387, 11.27], [5.219, 6.731, 7.454], [11.85, 9.193, 7.025], [1.562, 7.59, 8.315], [9.846, 9.055, 1.44], [4.496, 2.899, 7.446], [1.581, 5.317, 7.649], [12.183, 6.927, 6.479], [7.581, 3.678, 9.146], [1.303, 1.139, 9.151], [11.693, 6.861, 10.182], [8.592, 5.269, 0.58], [13.211, 4.462, 0.06], [6.933, 0.344, 8.246], [0.242, 13.497, 4.787], [8.909, 13.512, 5.247], [9.053, 11.264, 1.557], [6.779, 10.398, 4.952], [1.04, 6.804, 4.267], [2.784, 13.048, 9.178], [13.654, 2.004, 5.497], [4.259, 11.612, 2.155], [5.072, 4.464, 1.959], [8.769, 6.749, 7.539], [10.878, 0.474, 2.516], [13.328, 2.164, 0.567], [5.844, 10.308, 1.029], [11.51, 12.219, 7.283], [11.39, 8.774, 3.2], [10.36, 10.423, 10.537], [3.939, 4.996, 10.698], [9.017, 10.037, 5.472], [7.06, 9.726, 8.912], [7.638, 12.124, 11.826]]}}, "structure_relaxed_by_dft": {"cubic_cell_side_angstrom": 13.742, "positions_angstrom": {"As": [[5.006, 2.554, 3.464], [0.455, 10.202, 2.393], [1.87, 11.373, 13.065], [1.392, 4.12, 11.009], [8.633, 8.842, 9.991], [6.897, 0.538, 12.484], [5.509, 2.012, 9.366], [5.742, 7.822, 11.362], [11.003, 12.321, 0.709], [5.64, 11.515, 10.426], [9.401, 5.307, 5.382], [9.16, 12.136, 7.255], [1.739, 11.855, 7.361], [11.191, 5.809, 8.065], [6.818, 12.701, 4.568], [10.47, 1.952, 0.773]], "Ge": [[2.999, 8.269, 7.341], [4.708, 13.566, 1.056], [12.019, 9.232, 9.498], [7.689, 4.682, 2.366], [3.715, 4.98, 8.439]], "Se": [[2.354, 12.949, 5.249], [1.844, 8.982, 13.629], [8.129, 3.3, 5.644], [5.595, 7.975, 1.502], [2.265, 8.608, 5.094], [11.569, 2.205, 5.996], [12.111, 10.737, 3.593], [0.325, 10.332, 9.983], [11.306, 1.071, 8.042], [13.384, 8.834, 0.638], [13.519, 11.575, 11.925], [4.776, 6.781, 13.29], [3.312, 1.276, 2.316], [1.085, 1.758, 11.464], [7.887, 6.514, 3.892], [7.031, 0.288, 1.186], [3.769, 10.539, 7.496], [5.343, 13.64, 6.287], [8.768, 2.804, 3.425], [3.376, 3.894, 4.635], [4.376, 9.789, 11.588], [7.877, 8.564, 12.246], [10.277, 0.234, 12.78], [7.401, 4.717, 12.421], [1.433, 4.824, 13.319], [4.458, 0.276, 12.479], [0.719, 12.35, 1.201], [2.926, 5.615, 3.002], [8.817, 3.394, 10.951], [4.921, 6.88, 7.644], [12.066, 9.356, 7.101], [1.437, 7.422, 8.932], [9.892, 9.145, 1.165], [4.654, 3.072, 7.375], [1.473, 5.37, 7.739], [12.415, 7.132, 6.462], [7.308, 3.686, 9.214], [0.836, 1.03, 9.259], [11.639, 6.937, 10.114], [8.745, 5.534, 0.398], [12.899, 4.832, 0.032], [6.689, 0.211, 8.21], [0.346, 0.047, 4.461], [8.949, 13.415, 5.177], [8.964, 11.257, 1.449], [6.908, 10.386, 5.364], [1.229, 6.746, 4.061], [2.739, 13.321, 9.013], [0.1, 2.21, 5.484], [4.127, 11.432, 1.937], [5.503, 4.068, 1.645], [8.924, 6.432, 7.466], [11.102, 0.318, 2.407], [12.709, 2.701, 1.099], [6.021, 10.166, 1.116], [11.542, 12.573, 7.356], [10.933, 8.75, 3.272], [10.302, 10.547, 10.449], [3.784, 4.545, 10.791], [9.126, 10.047, 6.056], [6.854, 10.063, 8.937], [7.536, 12.058, 11.805]]}}, "run_times": ["a learned potential's quench at 0.5 K/ps in LAMMPS, 4 melts to a run, 4 runs (400 atoms): 6,882 to 7,245 s each on 4 vCPUs (AMD EPYC).", "a learned potential's quench of 6 small cells in LAMMPS (83 atoms): 278 s on 4 vCPUs (AMD EPYC).", "r²SCAN-D3 relaxation, 6 runs (78 to 83 atoms): 254 to 652 s each on 16 vCPUs (AMD EPYC, Intel Xeon).", "r²SCAN-D3 single point, 6 runs (78 to 83 atoms): 10 to 30 s each on 16 vCPUs (AMD EPYC, Intel Xeon).", "HSE06 single point, 6 runs (78 to 83 atoms): 36 to 70 s each on 16 vCPUs (AMD EPYC, Intel Xeon)."]}